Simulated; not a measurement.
{"material": "amorphous Ge₃₄As₅Te₆₁", "family": "chalcogenide glasses", "design": {"Ge": 34, "As": 5, "Sb": 0, "Si": 0, "Ga": 0, "chalcogens": {"Te": 100}}, "nominal_atomic_percent": {"Ge": 34, "As": 5, "Te": 61.0}, "method": "One small cell of this glass, which a learned potential quenched from the melt. r²SCAN-D3 in the DFT code relaxed the atoms without spin, in a cell whose volume the potential had set, and HSE06 was run on the result. A gap lies between a cell's highest filled and lowest empty levels at Γ. The gap without tail states leaves about four orbitals per hundred atoms out of each band. The formation energy is from the elements' crystals, with no correction. The quench is many orders of magnitude faster than any real melt's, and the glass has no hydrogen or pores, so a deposited film may be denser or lighter. This composition may crystallise or unmix when it is really melted. In tests r²SCAN-D3 lowered the potential's resting cells by 20 to 75 meV/atom, so the potential's structures are approximate.", "check_against_measurements": "None of these values has been checked against measurements.", "atoms_in_the_cell": {"As": 4, "Ge": 27, "Te": 49}, "shows_crystalline_order": false, "formation_energy_ev_per_atom": 0.053, "r2scan_gap_ev": 0.362, "r2scan_gap_without_tail_states_ev": 0.891, "hse06_gap_ev": 0.51, "hse06_gap_without_tail_states_ev": 1.202, "relaxation": {"converged": true, "steps": 17, "energy_change_ev": -2.383, "largest_force_left_ev_per_angstrom": 0.033}, "structure_from_the_learned_potential": {"cubic_cell_side_angstrom": 13.882, "positions_angstrom": {"As": [[10.592, 4.758, 1.758], [13.562, 10.597, 2.909], [10.825, 5.577, 4.053], [13.468, 9.588, 8.146]], "Ge": [[1.012, 3.904, 10.281], [6.595, 1.227, 1.25], [11.425, 2.426, 10.167], [13.452, 10.177, 12.861], [6.803, 9.116, 9.192], [7.141, 1.763, 3.63], [12.333, 12.685, 10.448], [2.241, 13.449, 11.555], [9.512, 7.671, 3.769], [11.967, 6.803, 0.963], [2.26, 2.962, 0.023], [6.091, 8.339, 12.816], [7.425, 12.953, 11.286], [8.242, 2.37, 12.37], [2.556, 13.633, 9.018], [3.052, 5.437, 7.458], [4.769, 12.166, 4.729], [7.047, 10.245, 2.019], [4.574, 13.642, 0.678], [9.178, 4.063, 5.104], [1.621, 5.077, 3.372], [3.837, 6.363, 10.882], [2.356, 11.847, 5.648], [12.545, 3.195, 1.983], [13.308, 13.053, 3.486], [0.018, 11.634, 6.748], [10.391, 9.466, 11.624]], "Te": [[1.929, 0.388, 0.489], [12.506, 7.725, 12.266], [6.835, 4.352, 4.036], [13.602, 1.522, 11.339], [10.735, 8.982, 1.884], [7.419, 6.218, 12.081], [2.303, 7.118, 13.029], [3.511, 11.413, 8.009], [8.792, 7.556, 10.048], [6.013, 7.908, 7.005], [10.121, 0.271, 9.6], [9.271, 4.487, 7.686], [1.708, 6.789, 9.239], [4.083, 1.79, 8.352], [1.714, 3.142, 7.579], [3.038, 6.475, 5.084], [1.266, 10.656, 0.872], [5.197, 0.846, 5.078], [1.656, 0.193, 4.351], [8.698, 0.227, 0.008], [12.12, 0.618, 1.624], [7.016, 10.959, 5.511], [7.036, 7.749, 2.971], [1.083, 11.044, 10.919], [8.484, 11.978, 3.36], [3.367, 3.249, 11.536], [12.444, 7.975, 6.287], [13.709, 3.452, 4.327], [3.57, 3.885, 2.061], [7.74, 10.293, 13.34], [11.197, 10.498, 9.1], [11.421, 11.812, 13.032], [4.417, 7.643, 0.821], [13.804, 4.093, 13.685], [4.586, 11.376, 2.161], [11.739, 12.394, 5.468], [11.931, 3.75, 7.96], [7.598, 11.561, 8.893], [10.315, 3.914, 11.992], [0.397, 7.123, 2.252], [0.035, 13.86, 8.178], [5.601, 5.395, 8.156], [4.649, 9.121, 10.731], [9.56, 1.534, 4.615], [1.635, 9.671, 4.441], [7.08, 1.56, 10.178], [6.46, 3.522, 0.005], [4.783, 12.511, 12.17], [9.844, 8.862, 6.071]]}}, "structure_relaxed_by_dft": {"cubic_cell_side_angstrom": 13.882, "positions_angstrom": {"As": [[10.423, 4.472, 1.904], [13.664, 10.687, 2.854], [10.7, 5.491, 4.078], [13.314, 9.569, 8.255]], "Ge": [[0.815, 4.007, 10.538], [6.448, 1.365, 1.217], [11.358, 2.332, 9.901], [13.505, 10.42, 12.673], [6.919, 8.753, 9.214], [6.947, 1.871, 3.637], [12.097, 12.591, 10.309], [2.124, 13.618, 11.503], [9.606, 7.673, 3.619], [11.899, 6.262, 0.742], [2.23, 2.91, 0.176], [6.27, 8.302, 12.943], [7.335, 12.673, 11.4], [7.961, 2.24, 12.142], [2.719, 13.814, 9.043], [2.829, 5.532, 7.623], [5.275, 12.226, 5.13], [7.16, 10.489, 1.971], [4.603, 13.643, 0.65], [8.968, 4.105, 5.121], [1.407, 5.176, 3.465], [3.89, 6.046, 11.09], [1.9, 11.785, 5.79], [12.489, 3.125, 2.05], [13.485, 13.111, 3.605], [13.69, 11.731, 7.032], [10.368, 9.421, 11.418]], "Te": [[1.973, 0.276, 0.715], [12.69, 8.072, 11.858], [6.636, 4.44, 4.022], [13.525, 1.439, 11.188], [10.778, 8.6, 1.512], [7.887, 6.296, 12.459], [2.434, 7.113, 13.124], [3.745, 11.75, 7.67], [8.962, 7.247, 10.082], [6.052, 7.693, 6.98], [10.009, 0.214, 9.208], [8.904, 4.415, 7.706], [1.84, 6.965, 9.556], [4.274, 2.037, 8.661], [1.218, 3.505, 7.788], [2.902, 6.468, 5.195], [1.317, 10.577, 0.743], [5.385, 0.993, 5.485], [1.907, 0.193, 4.519], [8.524, 0.307, 0.034], [12.37, 0.508, 1.567], [7.912, 11.616, 5.593], [6.984, 8.128, 3.16], [1.212, 11.152, 10.755], [8.943, 12.021, 2.997], [3.2, 3.005, 11.55], [12.592, 7.984, 6.294], [13.726, 3.293, 4.36], [3.437, 3.954, 2.234], [7.889, 10.328, 13.322], [10.901, 10.424, 8.884], [11.357, 11.91, 12.854], [4.659, 7.349, 0.892], [13.777, 4.038, 13.79], [4.763, 11.544, 2.318], [11.761, 12.637, 5.559], [11.705, 4.142, 7.989], [7.562, 11.249, 8.866], [10.166, 3.654, 11.83], [13.804, 7.075, 2.505], [0.322, 0.31, 7.987], [5.484, 5.186, 8.051], [4.855, 8.77, 10.803], [9.432, 1.631, 4.374], [1.822, 9.741, 4.234], [7.047, 1.229, 9.746], [6.311, 3.579, 13.708], [4.683, 12.447, 12.191], [9.948, 8.816, 5.97]]}}, "run_times": ["a learned potential's quench at 0.5 K/ps in LAMMPS, 4 melts to a run, 4 runs (400 atoms): 5,965 to 6,029 s each on 4 vCPUs (AMD EPYC).", "a learned potential's quench of 6 small cells in LAMMPS (80 atoms): 280 s on 4 vCPUs (AMD EPYC).", "r²SCAN-D3 relaxation, 6 runs (79 to 80 atoms): 212 to 357 s each on 16 vCPUs (AMD EPYC, Intel Xeon).", "r²SCAN-D3 single point, 6 runs (79 to 80 atoms): 10 to 18 s each on 16 vCPUs (AMD EPYC).", "HSE06 single point, 6 runs (79 to 80 atoms): 38 to 54 s each on 16 vCPUs (AMD EPYC, Intel Xeon)."]}